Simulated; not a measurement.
{"material": "Fd-3m C(111) on R-3c IrF₃(0001)", "family": "junctions of semiconductors and insulators", "design": {"substrate": "IrF3", "film": "C", "fit": 1}, "method": "One abrupt interface between two stoichiometric slabs in vacuum, at 0 K, with the film strained to the substrate. Indices are on the axes of each space group's standard setting. Each crystal was relaxed beforehand in r²SCAN+rVV10 in VASP. The learned potential PET-MAD ranked its faces and endings, and with D3 chose the arrangement, and but for magnetic metals and some other magnets set the film's thinning and inner displacements and each slab's far face, which DFT holds as they are. r²SCAN+rVV10 in our DFT code (PAW, 480 eV, dipole correction) relaxed up to 6 Å on each side of the interface, and the same atoms of each slab alone, for up to three pairs of endings. The values are those of the pair with the highest work of separation less the cost of its two cuts, which is the potential's less what the bare slabs gain in DFT. That pair's bare film is then compared, by its shape, with a table, made once beforehand, of the substrates that this library's calculations relaxed for the same cut of its face. Here the most like of them lies clearly above the lowest in a cell that tiles this one, of those with no more paired anions. So the film is also started from that lowest slab, strained to fit, and relaxed and run in the same way as the search's. It ends 0.99 J/m² lower, so the work of separation, the film's bare levels and the dipole are that film's. The field that carries the film's band edges to the interface in the joined cell is still fitted with the search's own film. Band edges are those of the unstrained bulk crystals in HSE06, plus any spin–orbit shift, lined up by the atoms' potentials in each slab's middle, and followed to the interface along any field there. The spin–orbit shifts of IrF₃ are from r²SCAN in VASP.", "check_against_measurements": {"summary": "The valence offsets were compared with published measurements on 103 pairs, whatever face was measured, and the conduction offsets on 40, many of them derived from measured gaps. They were 0.91 and 0.93 eV off (root mean square). Half of the valence offsets were within 0.38 eV, but 19 missed by over 1 eV, and the worst by 3.9 eV. Sorted afterwards, those with a face that is said to be made neutral by a partly filled plane, or with a warning of a field, did no better than predicting no change, and those with a gap of over 6 eV were about 1.2 eV off. The work and the dipole are unchecked. About a fifth of the library was added after this comparison: most of its magnets, ordered alloys and semimetals, every crystal of over 24 atoms, and those with Pr, Nd or a noble gas.", "properties": {"valence offset": {"bar": "missed, with a mean error in a change of 0.92 eV, against a bar of 0.35 and 1.76 for predicting no change", "least_change_taken_as_resolved": "0.95 eV"}, "conduction offset": {"bar": "missed, with a mean error in a change of 0.70 eV, against a bar of 0.35 and 1.42 for predicting no change", "least_change_taken_as_resolved": "0.95 eV"}}}, "known_limit": "Our DFT code often warns that a k-mesh, which is shifted off Γ, lacks the crystal's symmetry. For 107 bulk crystals with that warning, the HSE06 gaps were within 0.1 eV of VASP's. Its effect on the slabs is untested.", "warnings": ["Nothing tests how far the two crystals would react in time, or whether this interface could be grown. Other faces, endings or oxygen contents can give very different values."], "caution": "Some of these results are doubtful; see the notes after them.", "substrate": {"formula": "IrF3", "space_group": "R-3c", "lattice_lengths_A": [4.888, 4.888, 13.604], "face": "(0001)", "cells_in_the_ending": 2, "outer_planes_before_relaxing": "Ir, F₆ at 1.1 Å, Ir₂ at 2.3 Å", "on_the_relaxed_bare_face": "each element's outermost atom lies at a depth of 0.0 Å for F and 1.0 Å for Ir", "hse06_gap_eV": 3.23, "r2scan_rvv10_gap_without_spin_orbit_coupling_eV": 1.74, "spin_orbit_coupling_included": true, "bare_ionisation_energy_eV": 8.1, "bare_electron_affinity_eV": 4.87}, "film": {"formula": "C", "space_group": "Fd-3m", "lattice_lengths_A": [3.559, 3.559, 3.559], "face": "(111)", "cells_in_the_ending": 1, "outer_planes_before_relaxing": "C, C at 0.5 Å, C at 2.1 Å, C at 2.6 Å", "note": "The lattice lengths are the unstrained crystal's, and the bare levels the strained film's.", "hse06_gap_eV": 5.3, "r2scan_rvv10_gap_without_spin_orbit_coupling_eV": 4.34, "spin_orbit_coupling_included": false, "bare_ionisation_energy_eV": 6.0, "bare_electron_affinity_eV": 0.69}, "fit": "8 cells of C(111) on 2 of IrF₃(0001), with [10-1] along [1-210], in 41.4 Å² and 184 atoms; the film is strained by −2.9% and −2.9% in the plane and +0.3% along its normal", "values": {"valence_offset_eV": null, "conduction_offset_eV": null, "work_of_separation_J_per_m2": null, "shortest_distance_across_A": 2.05, "interface_dipole_eV": null, "alignment": null}, "standard_errors": {}, "definitions": {"valence_offset_eV": "The film's valence edge less the substrate's.", "conduction_offset_eV": "The film's conduction edge less the substrate's.", "work_of_separation_J_per_m2": "The energy to part the interface into two relaxed slabs, with the film still strained.", "shortest_distance_across_A": "The shortest distance between an atom of the substrate and one of the film.", "interface_dipole_eV": "How far joining raises the film's levels against the substrate's, from where a common vacuum level puts them."}, "search": ["IrF₃(0001) is made neutral by a partly filled outer plane, and ends, before relaxing and in 2 cells of its face, in Ir, F₆ at 1.1 Å, Ir₂ at 2.3 Å", "C ends, before relaxing and in one cell of its face, in C, C at 0.5 Å, C at 2.1 Å, C at 2.6 Å", "the far face of C, away from the interface, is capped with hydrogen, which the count of atoms includes"], "other_endings": ["with IrF₃ ending in F, Ir at 1.1 Å, F₅ at 2.3 Å, the search's own cells rank 0.14 J/m² behind in the same DFT, and that pair was taken no further"], "bonding": "shortest distance across 2.05 Å (C–Ir, the film's atom first); contacts within 1.17 times their covalent radii and 0.7 Å of both atoms' shortest: C–Ir 9.7 per nm² at 2.05–2.25 Å", "structure": {"cell_A": [[4.888, 0.0, 0.0], [0.0, 8.467, 0.0], [0.0, 0.0, 48.0]], "symbols": "Ir F F F F F F Ir Ir F F F F F F Ir Ir F F F F F F Ir Ir F F F F F F Ir Ir F F F F F F Ir Ir F F F F F F Ir Ir F F F F F F Ir Ir F F F F F F Ir C C C C C C C C C C C C C C H C C C C C C C C C C C C C C H C C C C C C C C C C C C C C H C C C C C C C C C C C C C C H C C C C C C C C C C C C C C H C C C C C C C C C C C C C C H C C C C C C C C C C C C C C H C C C C C C C C C C C C C C H", "substrate_atoms": 64, "positions_from_the_learned_potential_A": [[4.75, 4.93, 7.54], [0.98, 1.35, 7.91], [1.52, 3.82, 7.67], [3.89, 3.09, 7.31], [3.04, 5.85, 7.38], [3.09, 8.4, 7.72], [0.72, 6.73, 7.72], [0.24, 2.78, 8.85], [2.38, 7.05, 8.83], [4.16, 4.16, 10.16], [4.11, 1.48, 9.98], [1.69, 2.68, 10.2], [1.69, 8.41, 10.12], [1.61, 5.57, 10.03], [4.06, 7.1, 9.96], [2.47, 4.21, 11.23], [4.89, 0.01, 11.19], [3.23, 8.42, 12.36], [3.31, 2.82, 12.36], [0.79, 1.45, 12.36], [0.79, 4.19, 12.36], [0.87, 7.06, 12.36], [3.23, 5.69, 12.36], [2.44, 1.41, 13.5], [4.89, 5.64, 13.5], [1.65, 2.87, 14.63], [1.58, 0.0, 14.63], [4.1, 1.37, 14.63], [4.1, 7.1, 14.63], [4.02, 4.23, 14.63], [1.65, 5.6, 14.63], [4.89, 2.82, 15.76], [2.44, 7.06, 15.76], [0.79, 7.01, 16.9], [0.87, 1.41, 16.9], [3.23, 0.04, 16.9], [3.23, 2.78, 16.9], [3.31, 5.64, 16.9], [0.79, 4.28, 16.9], [4.89, 0.0, 18.03], [2.44, 4.23, 18.03], [4.08, 1.44, 19.18], [4.04, 7.08, 19.2], [1.65, 8.42, 19.18], [1.66, 5.68, 19.18], [1.6, 2.82, 19.18], [4.09, 4.21, 19.19], [2.44, 1.4, 20.34], [0.02, 5.65, 20.34], [3.31, 5.62, 21.53], [3.3, 0.02, 21.51], [0.85, 7.07, 21.48], [0.79, 1.38, 21.46], [0.86, 4.23, 21.44], [3.21, 2.82, 21.5], [2.5, 7.08, 22.69], [4.88, 2.83, 22.61], [1.69, 8.41, 23.75], [1.75, 5.73, 23.91], [3.96, 7.08, 23.9], [4.11, 4.2, 23.8], [4.16, 1.57, 23.86], [1.61, 2.94, 23.69], [2.5, 4.2, 25.13], [0.02, 3.61, 39.59], [3.68, 4.31, 39.1], [3.68, 4.31, 37.56], [3.68, 2.9, 37.04], [3.68, 2.9, 35.51], [0.02, 3.61, 34.99], [0.02, 3.61, 33.44], [3.68, 4.31, 32.93], [3.68, 4.31, 31.38], [3.68, 2.9, 30.87], [3.68, 2.91, 29.25], [0.01, 3.65, 28.75], [0.03, 3.9, 27.09], [3.65, 4.69, 26.74], [0.02, 3.61, 40.69], [3.68, 5.72, 39.59], [2.46, 6.43, 39.1], [2.46, 6.43, 37.56], [2.46, 5.02, 37.04], [2.46, 5.02, 35.51], [3.68, 5.72, 34.99], [3.68, 5.72, 33.44], [2.46, 6.43, 32.93], [2.46, 6.43, 31.38], [2.46, 5.02, 30.87], [2.46, 5.03, 29.36], [3.68, 5.75, 28.88], [3.68, 6.08, 27.38], [2.46, 6.96, 27.26], [3.68, 5.72, 40.69], [2.46, 3.61, 39.59], [1.24, 4.31, 39.1], [1.24, 4.31, 37.56], [1.24, 2.9, 37.04], [1.24, 2.9, 35.51], [2.46, 3.61, 34.99], [2.46, 3.61, 33.44], [1.24, 4.31, 32.93], [1.24, 4.31, 31.38], [1.24, 2.9, 30.87], [1.23, 2.9, 29.24], [2.46, 3.64, 28.81], [2.46, 3.88, 27.28], [1.28, 4.66, 26.72], [2.46, 3.61, 40.69], [1.24, 5.72, 39.59], [0.02, 6.43, 39.1], [0.02, 6.43, 37.56], [0.02, 5.02, 37.04], [0.02, 5.02, 35.51], [1.24, 5.72, 34.99], [1.24, 5.72, 33.44], [0.02, 6.43, 32.93], [0.02, 6.43, 31.38], [0.02, 5.02, 30.87], [0.02, 5.03, 29.34], [1.24, 5.75, 28.88], [1.25, 6.07, 27.37], [0.03, 6.95, 27.26], [1.24, 5.72, 40.69], [0.02, 7.84, 39.59], [3.68, 0.08, 39.1], [3.68, 0.08, 37.56], [3.68, 7.14, 37.04], [3.68, 7.14, 35.51], [0.02, 7.84, 34.99], [0.02, 7.84, 33.44], [3.68, 0.08, 32.93], [3.68, 0.08, 31.38], [3.68, 7.14, 30.87], [3.68, 7.13, 29.39], [0.02, 7.74, 28.8], [0.03, 8.18, 26.45], [3.69, 0.39, 26.37], [0.02, 7.84, 40.69], [3.68, 1.49, 39.59], [2.46, 2.2, 39.1], [2.46, 2.2, 37.56], [2.46, 0.79, 37.04], [2.46, 0.79, 35.51], [3.68, 1.49, 34.99], [3.68, 1.49, 33.44], [2.46, 2.2, 32.93], [2.46, 2.2, 31.38], [2.46, 0.79, 30.87], [2.45, 0.77, 29.12], [3.68, 1.51, 28.7], [3.7, 1.79, 26.76], [2.5, 2.61, 26.46], [3.68, 1.49, 40.69], [2.46, 7.84, 39.59], [1.24, 0.08, 39.1], [1.24, 0.08, 37.56], [1.24, 7.14, 37.04], [1.24, 7.14, 35.51], [2.46, 7.84, 34.99], [2.46, 7.84, 33.44], [1.24, 0.08, 32.93], [1.24, 0.08, 31.38], [1.24, 7.14, 30.87], [1.24, 7.13, 29.39], [2.46, 7.74, 28.8], [2.46, 8.18, 26.44], [1.25, 0.41, 26.32], [2.46, 7.84, 40.69], [1.24, 1.49, 39.59], [0.02, 2.2, 39.1], [0.02, 2.2, 37.56], [0.02, 0.79, 37.04], [0.02, 0.79, 35.51], [1.24, 1.49, 34.99], [1.24, 1.49, 33.44], [0.02, 2.2, 32.93], [0.02, 2.2, 31.38], [0.02, 0.79, 30.87], [0.01, 0.77, 29.13], [1.23, 1.48, 28.87], [1.23, 1.85, 26.39], [0.05, 2.51, 26.6], [1.24, 1.49, 40.69]], "relaxed_positions_A": [[4.75, 4.93, 7.54], [0.98, 1.35, 7.91], [1.52, 3.82, 7.67], [3.89, 3.09, 7.31], [3.04, 5.85, 7.38], [3.09, 8.4, 7.72], [0.72, 6.73, 7.72], [0.24, 2.78, 8.85], [2.38, 7.05, 8.83], [4.16, 4.16, 10.16], [4.11, 1.48, 9.98], [1.69, 2.68, 10.2], [1.69, 8.41, 10.12], [1.61, 5.57, 10.03], [4.06, 7.1, 9.96], [2.47, 4.21, 11.23], [4.89, 0.01, 11.19], [3.23, 8.42, 12.36], [3.31, 2.82, 12.36], [0.79, 1.45, 12.36], [0.79, 4.19, 12.36], [0.87, 7.06, 12.36], [3.23, 5.69, 12.36], [2.44, 1.41, 13.5], [4.89, 5.64, 13.5], [1.65, 2.87, 14.63], [1.58, 0.0, 14.63], [4.1, 1.37, 14.63], [4.1, 7.1, 14.63], [4.02, 4.23, 14.63], [1.65, 5.6, 14.63], [4.89, 2.82, 15.76], [2.44, 7.06, 15.76], [0.79, 7.01, 16.9], [0.87, 1.41, 16.9], [3.23, 0.04, 16.9], [3.23, 2.78, 16.9], [3.31, 5.64, 16.9], [0.79, 4.28, 16.9], [4.89, 0.0, 18.03], [2.44, 4.23, 18.03], [4.09, 1.45, 19.16], [4.03, 7.07, 19.18], [1.65, 8.41, 19.16], [1.66, 5.69, 19.16], [1.57, 2.82, 19.16], [4.09, 4.21, 19.19], [2.43, 1.4, 20.3], [0.02, 5.66, 20.32], [3.31, 5.62, 21.5], [3.31, -0.01, 21.42], [0.9, 7.08, 21.43], [0.77, 1.39, 21.42], [0.86, 4.24, 21.41], [3.21, 2.84, 21.43], [2.53, 7.09, 22.65], [4.85, 2.83, 22.57], [1.72, 8.44, 23.67], [1.82, 5.77, 23.92], [4.04, 7.09, 23.78], [4.08, 4.19, 23.74], [4.12, 1.55, 23.76], [1.55, 2.97, 23.66], [2.48, 4.2, 25.15], [0.03, 3.55, 39.68], [3.69, 4.25, 39.19], [3.69, 4.25, 37.65], [3.69, 2.84, 37.13], [3.69, 2.84, 35.6], [0.03, 3.55, 35.08], [0.03, 3.55, 33.53], [3.69, 4.25, 33.02], [3.69, 4.25, 31.47], [3.69, 2.84, 30.96], [3.7, 2.83, 29.34], [0.02, 3.58, 28.82], [0.02, 3.84, 27.14], [3.63, 4.63, 26.8], [0.03, 3.55, 40.78], [3.69, 5.66, 39.68], [2.47, 6.37, 39.19], [2.47, 6.37, 37.65], [2.47, 4.96, 37.13], [2.47, 4.96, 35.6], [3.69, 5.66, 35.08], [3.69, 5.66, 33.53], [2.47, 6.37, 33.02], [2.47, 6.37, 31.47], [2.47, 4.96, 30.96], [2.47, 4.96, 29.43], [3.69, 5.69, 28.96], [3.69, 6.02, 27.46], [2.48, 6.92, 27.36], [3.69, 5.66, 40.78], [2.47, 3.55, 39.68], [1.25, 4.25, 39.19], [1.25, 4.25, 37.65], [1.25, 2.84, 37.13], [1.25, 2.84, 35.6], [2.47, 3.55, 35.08], [2.47, 3.55, 33.53], [1.25, 4.25, 33.02], [1.25, 4.25, 31.47], [1.25, 2.84, 30.96], [1.24, 2.84, 29.34], [2.47, 3.56, 28.87], [2.47, 3.8, 27.36], [1.3, 4.6, 26.79], [2.47, 3.55, 40.78], [1.25, 5.66, 39.68], [0.03, 6.37, 39.19], [0.03, 6.37, 37.65], [0.03, 4.96, 37.13], [0.03, 4.96, 35.6], [1.25, 5.66, 35.08], [1.25, 5.66, 33.53], [0.03, 6.37, 33.02], [0.03, 6.37, 31.47], [0.03, 4.96, 30.96], [0.03, 4.96, 29.41], [1.25, 5.68, 28.95], [1.26, 6.01, 27.45], [0.03, 6.91, 27.35], [1.25, 5.66, 40.78], [0.03, 7.78, 39.68], [3.69, 0.02, 39.19], [3.69, 0.02, 37.65], [3.69, 7.07, 37.13], [3.69, 7.07, 35.6], [0.03, 7.78, 35.08], [0.03, 7.78, 33.53], [3.69, 0.02, 33.02], [3.69, 0.02, 31.47], [3.69, 7.07, 30.96], [3.69, 7.06, 29.48], [0.03, 7.66, 28.87], [0.03, 8.12, 26.47], [3.7, 0.33, 26.32], [0.03, 7.78, 40.78], [3.69, 1.43, 39.68], [2.47, 2.13, 39.19], [2.47, 2.13, 37.65], [2.47, 0.72, 37.13], [2.47, 0.72, 35.6], [3.69, 1.43, 35.08], [3.69, 1.43, 33.53], [2.47, 2.13, 33.02], [2.47, 2.13, 31.47], [2.47, 0.72, 30.96], [2.47, 0.69, 29.25], [3.69, 1.42, 28.93], [3.71, 1.77, 26.45], [2.49, 2.56, 26.44], [3.69, 1.43, 40.78], [2.47, 7.78, 39.68], [1.25, 0.02, 39.19], [1.25, 0.02, 37.65], [1.25, 7.07, 37.13], [1.25, 7.07, 35.6], [2.47, 7.78, 35.08], [2.47, 7.78, 33.53], [1.25, 0.02, 33.02], [1.25, 0.02, 31.47], [1.25, 7.07, 30.96], [1.25, 7.06, 29.48], [2.47, 7.67, 28.88], [2.48, 8.13, 26.48], [1.25, 0.34, 26.33], [2.47, 7.78, 40.78], [1.25, 1.43, 39.68], [0.03, 2.13, 39.19], [0.03, 2.13, 37.65], [0.03, 0.72, 37.13], [0.03, 0.72, 35.6], [1.25, 1.43, 35.08], [1.25, 1.43, 33.53], [0.03, 2.13, 33.02], [0.03, 2.13, 31.47], [0.03, 0.72, 30.96], [0.03, 0.69, 29.2], [1.25, 1.42, 28.94], [1.25, 1.78, 26.44], [0.03, 2.45, 26.61], [1.25, 1.43, 40.78]], "largest_force_eV_per_A": 0.145}, "notes_on_the_results": {"warnings": ["Alone, the slab of IrF₃ has states deep in its gap, as a face that isn't fully reconstructed does. Its bare levels, the dipole and the work may therefore be far from a real surface's, and so may the line-up where the crystals hardly bond.", "The slab of C carries a field. The values are less sure for that.", "Alone, the slab of C has states deep in its gap, as a face that isn't fully reconstructed does. Its bare levels, the dipole and the work may therefore be far from a real surface's, and so may the line-up where the crystals hardly bond.", "The joined cell has next to no gap in r²SCAN, so the offsets depend on how the states there are filled.", "Alone, the slab of IrF₃ has rearranged, moving an atom of F by 1.7 Å. Its bare levels are that slab's, and the work is measured against it.", "The joined cell is the search's own, and wasn't started again from the lower bare film, so it may not be the lowest. A lower one would have a higher work, and could have another line-up and dipole.", "The comparison with measurements had each search's own bare slabs and joined cell, so it doesn't test a work that is found this way."], "why_null": "Values of work_of_separation_J_per_m2, valence_offset_eV, conduction_offset_eV, interface_dipole_eV and alignment that aren't known to be sound are left out."}, "run_times": ["structure search with the learned potential PET-MAD and D3 (184 atoms): 799 s on 16 vCPUs (AMD EPYC).", "r²SCAN+rVV10 potentials and edges of a bulk crystal in our DFT code, 2 runs (2 to 8 atoms): 5 to 7 s each on 16 vCPUs (AMD EPYC).", "HSE06 band edges of a bulk crystal in our DFT code, 2 runs (2 to 8 atoms): 4 to 9 s each on 16 vCPUs (AMD EPYC).", "r²SCAN+rVV10 relaxation of a slab in our DFT code, 6 runs (64 to 184 atoms): 96 to 1,157 s each on 16 vCPUs (AMD EPYC, Intel Xeon).", "r²SCAN+rVV10 single point of a slab in our DFT code, 5 runs (64 to 184 atoms): 37 to 260 s each on 16 vCPUs (Intel Xeon).", "r²SCAN+rVV10 relaxation of the film that starts from the table's slab in our DFT code (120 atoms): 535 s on 16 vCPUs (Intel Xeon).", "r²SCAN+rVV10 single point of the film that starts from the table's slab in our DFT code (120 atoms): 85 s on 16 vCPUs (Intel Xeon).", "HSE06 band edges of IrF₃, at listed points and over the zone, in our DFT code (8 atoms): 14 s on 16 vCPUs (Intel Xeon).", "HSE06 band edges of C, at listed points and over the zone, in our DFT code (2 atoms): 6 s on 16 vCPUs (AMD EPYC)."]}